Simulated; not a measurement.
{"subject": "Diffusion of Si along the (11-24)[1-100] symmetric tilt boundary of Ru (hcp)", "series": ["Solutes and the host's own atoms diffusing along the (11-24)[1-100] symmetric tilt boundary of Ru (hcp), in which the moving element changes", "Diffusion of Si along grain boundaries of Ru (hcp), in which the boundary changes", "Diffusion of Si along the (11-24)[1-100] symmetric tilt boundary of metals, in which the host changes"], "method": "Plane-wave PAW r²SCAN in our DFT code, at a cutoff of 450 eV, with no spin–orbit coupling, zero-point energy, tunnelling or entropy. The periodic cell has 120 sites and one defect, 8.3 Å from its images. Its size is fixed, as are the atoms at its second boundary, 12.9 Å away. The perfect crystal's cell has 96 sites, and meshes that are about as dense. A learned potential proposed the defect's forms and the hops between them, some of several atoms at once, within about 4.5 Å of the boundary. An optimiser of ours then relaxed on r²SCAN's forces the forms that might be lowest, and the forms and saddles of the lowest routes, aiming at 0.03 eV/Å, on 6 k-points and with a Gaussian smearing of 0.25 eV. Those runs had no spin. It passed by those of the host's hops that the potential, corrected by the case's DFT results, put about 0.3 eV or more under their route's top. Hops in which atoms pass from site to site in a ring round the cell were left out. Each relaxed hop was traced from end to end, in steps that move no atom by more than about 1 Å, so a short one may have no points but its ends and its top. No frequencies were calculated. Each energy is a single point on 34 k-points, with a search for lower electronic states, extrapolated from a smearing of 0.15 eV. There the program solves a few k-points and interpolates to the rest, and the search's trials take a coarser mesh. The other methods are such single points on r²SCAN's deciding structures, on 34 k-points, scaled to their own volume of Ru: PBEsol (360 eV, lengths × 0.9954) and RPBE (360 eV, lengths × 1.0116). Lengths, charges and moments are r²SCAN's. A route is a chain of hops that carries Si on without end, at least partly along the named direction, and its migration barrier is its highest point over that defect's lowest form. A guest and its vacancy or extra atom travel together, within about half the cell's width, so routes on which they part are left out. Each activation energy counts from the lowest state in its own cell, so where the boundary binds the mover it can have a higher one than the crystal and still carry more. An activation energy adds the cost of forming that defect from the lowest state of Si in the same cell, with the host's atoms taken from or given to the perfect crystal.", "known_errors": "In random cases without a gap, a second search, twice as hard and on another potential, changed the easiest direction's value by 0.03 eV on average (2% of the mean value), and by over 0.1 eV in 4 of 32, and the other direction's by 0.02 eV on average (1% of the mean value), and by over 0.1 eV in 3 of 32. In tests, mostly of metals' grain boundaries, a new search in a cell of about twice the area changed the easiest direction's value by 0.15 eV on average (8% of the mean value), and by over 0.1 eV in 7 of 12, and the other direction's by 0.13 eV on average (6% of the mean value), and by over 0.1 eV in 3 of 11. One ordered boundary or interface at 0 K isn't a real one, which is more disordered and has many routes.", "lab_check": "This sort missed its lab check, of activation energies in metals. Differences between guests in one metal were off by 0.41 eV, or 148% of their measured size. Differences between metals' self-diffusion were off by 0.50 eV, or 54% of their measured size. Most guests' measurements are of the triple product, which includes segregation, and were compared with the route's top over the guest in the perfect crystal. The median of three of our higher-energy boundaries stood for a polycrystal. Each was taken in its easiest direction, though a real polycrystal needs the harder ones too.", "clean_boundary": {"method": "r²SCAN", "crystal": "hcp", "disorientation_deg": 76.47, "energy_J_m2": 1.985, "excess_volume_A": 0.33, "work_of_separation_J_m2": 5.03, "roomiest_hole_radius_A": 2.19, "roomiest_hole_radius_in_the_bulk_A": 1.89, "repeat_in_coincidence_cells": 1, "found_by": "A search of 1,062 trials on interatomic potentials, ranked by the learned PET-MAD, varied the grains' slide, the boundary's number of atoms and its repeat, at the crystal's composition. r²SCAN relaxed the lowest candidates, and this is the lowest of those that ended soundly, or the simplest that ties with it."}, "in_the_perfect_crystal": [{"defect": "Si on a site", "searched": {"PET-MAD": {"starts": 5, "forms": 1}, "r²SCAN": {"forms": 1}}, "forms": [{"form": "A", "Si": {"neighbours_A": {"Ru": [2.64, 2.64, 2.64, 2.64, 2.64, 2.64, 2.71, 2.71, 2.71, 2.71, 2.71, 2.72]}, "next_atom_beyond_those_A": 3.78, "Voronoi_volume_A3": 13.5, "from_the_nearest_Ru_site_A": 0.0, "Bader_charge_e": 0.35}, "over_the_lowest_form_eV": {"r²SCAN": 0.0}}], "lowest_form_over_the_lowest_state_of_Si_here_eV": {"r²SCAN": 0.0, "PBEsol": 0.0, "RPBE": 0.0}}, {"defect": "Si in place of Ru, with one Ru vacancy", "searched": {"PET-MAD": {"starts": 40, "forms": 11, "paths": 30}, "r²SCAN": {"forms": 4, "paths": 2, "further_tops_looked_at": 1}}, "forms": [{"form": "A", "Si": {"neighbours_A": {"Ru": [2.61, 2.61, 2.66, 2.66, 2.66, 2.66, 2.66, 2.7, 2.7, 2.73, 2.73]}, "next_atom_beyond_those_A": 3.77, "Voronoi_volume_A3": 14.5, "from_the_nearest_Ru_site_A": 0.02, "Bader_charge_e": 0.31}, "emptiest_Ru_site_before_it_was_emptied": {"neighbours_A": {"Ru": [2.64, 2.64, 2.64, 2.64, 2.64, 2.64, 2.7, 2.7, 2.7, 2.7, 2.7, 2.7]}, "next_atom_beyond_those_A": 3.78, "Voronoi_volume_A3": 13.5}, "nearest_atom_to_that_site_now_A": 2.6, "Si_to_that_A": 2.62, "over_the_lowest_form_eV": {"r²SCAN": 0.0}}, {"form": "B", "Si": {"neighbours_A": {"Ru": [2.63, 2.63, 2.63, 2.63, 2.64, 2.64, 2.66, 2.68, 2.73, 2.74, 2.75]}, "next_atom_beyond_those_A": 3.75, "Voronoi_volume_A3": 14.5, "from_the_nearest_Ru_site_A": 0.04, "Bader_charge_e": 0.3}, "emptiest_Ru_site_before_it_was_emptied": {"neighbours_A": {"Ru": [2.64, 2.64, 2.64, 2.64, 2.64, 2.64, 2.7, 2.7, 2.7, 2.7, 2.7, 2.7]}, "next_atom_beyond_those_A": 3.78, "Voronoi_volume_A3": 13.5}, "nearest_atom_to_that_site_now_A": 2.61, "Si_to_that_A": 2.71, "over_the_lowest_form_eV": {"r²SCAN": 0.09}}], "lowest_form_over_the_lowest_state_of_Si_here_eV": {"r²SCAN": 2.53, "PBEsol": 2.74, "RPBE": 2.38}, "main_hops": [{"hop": 1, "between_forms": ["A", "A"], "atoms_that_move_A": [["Si", 2.6]], "Si_at_the_top": {"neighbours_A": {"Ru": [2.37, 2.37, 2.37, 2.37]}, "next_atom_beyond_those_A": 2.99, "Voronoi_volume_A3": 16.8, "Bader_charge_e": 0.76}, "top_over_its_two_ends_eV": {"r²SCAN": [0.66, 0.66]}, "top_over_the_lowest_form_eV": {"r²SCAN": 0.66}}, {"hop": 2, "between_forms": ["A", "B"], "atoms_that_move_A": [["Ru", 2.58]], "Ru_at_the_top": {"neighbours_A": {"Si": [2.35], "Ru": [2.42, 2.5, 2.63, 2.79, 2.83]}, "next_atom_beyond_those_A": 3.06, "Voronoi_volume_A3": 17.2, "Bader_charge_e": -0.17}, "top_over_its_two_ends_eV": {"r²SCAN": [1.79, 1.7]}, "top_over_the_lowest_form_eV": {"r²SCAN": 1.79}}], "lowest_route_in_any_direction": {"hops_in_a_repeat": 6, "repeat_A": 4.26, "highest_hop": 2, "migration_barrier_eV": {"r²SCAN": 1.79, "PBEsol": 1.88, "RPBE": 1.64}}}, {"defect": "Si as an interstitial, or on a site beside an interstitial Ru atom", "not_calculated": "The learned potential put this defect's forms, and any routes that it found, over 1 eV above another's."}], "at_the_boundary": [{"defect": "Si on a site", "searched": {"PET-MAD": {"starts": 22, "forms": 6}, "r²SCAN": {"forms": 1}}, "forms": [{"form": "A", "Si": {"height_A": 1.24, "neighbours_A": {"Ru": [2.32, 2.44, 2.51, 2.53, 2.61, 2.62, 2.66, 2.73, 2.83, 2.87]}, "next_atom_beyond_those_A": 3.57, "Voronoi_volume_A3": 13.6, "from_the_nearest_Ru_site_A": 0.09, "Bader_charge_e": 0.6}, "over_the_lowest_form_eV": {"r²SCAN": 0.0}}], "lowest_form_over_the_lowest_state_of_Si_here_eV": {"r²SCAN": 0.07, "PBEsol": 0.01, "RPBE": 0.06}}, {"defect": "Si in place of Ru, with one Ru vacancy", "searched": {"PET-MAD": {"starts": 194, "forms": 181, "paths": 675}, "r²SCAN": {"forms": 33, "paths": 30, "further_tops_looked_at": 39}}, "forms": [{"form": "A", "Si": {"height_A": 1.24, "neighbours_A": {"Ru": [2.31, 2.41, 2.49, 2.5, 2.59, 2.62, 2.68, 2.73, 2.83, 2.85]}, "next_atom_beyond_those_A": 3.53, "Voronoi_volume_A3": 13.4, "from_the_nearest_Ru_site_A": 0.11, "Bader_charge_e": 0.66}, "emptiest_Ru_site_before_it_was_emptied": {"height_A": 1.16, "neighbours_A": {"Ru": [2.32, 2.52, 2.55, 2.57, 2.61, 2.63, 2.64, 2.79, 2.8, 2.83]}, "next_atom_beyond_those_A": 3.63, "Voronoi_volume_A3": 14.0}, "nearest_atom_to_that_site_now_A": 2.01, "Si_to_that_A": 4.61, "over_the_lowest_form_eV": {"r²SCAN": 0.0}}, {"form": "B", "Si": {"height_A": 1.24, "neighbours_A": {"Ru": [2.3, 2.41, 2.51, 2.53, 2.59, 2.6, 2.65, 2.71, 2.8, 2.88]}, "next_atom_beyond_those_A": 3.54, "Voronoi_volume_A3": 13.3, "from_the_nearest_Ru_site_A": 0.12, "Bader_charge_e": 0.65}, "emptiest_Ru_site_before_it_was_emptied": {"height_A": 1.16, "neighbours_A": {"Ru": [2.32, 2.52, 2.55, 2.57, 2.61, 2.63, 2.64, 2.79, 2.8, 2.83]}, "next_atom_beyond_those_A": 3.63, "Voronoi_volume_A3": 14.0}, "nearest_atom_to_that_site_now_A": 1.95, "Si_to_that_A": 5.18, "over_the_lowest_form_eV": {"r²SCAN": 0.07}}, {"form": "C", "Si": {"height_A": 1.24, "neighbours_A": {"Ru": [2.3, 2.41, 2.5, 2.51, 2.61, 2.63, 2.67, 2.76, 2.81, 2.83]}, "next_atom_beyond_those_A": 3.5, "Voronoi_volume_A3": 13.4, "from_the_nearest_Ru_site_A": 0.09, "Bader_charge_e": 0.65}, "emptiest_Ru_site_before_it_was_emptied": {"height_A": 1.16, "neighbours_A": {"Ru": [2.32, 2.52, 2.55, 2.57, 2.61, 2.63, 2.64, 2.79, 2.8, 2.83]}, "next_atom_beyond_those_A": 3.63, "Voronoi_volume_A3": 14.0}, "nearest_atom_to_that_site_now_A": 1.17, "Si_to_that_A": 5.22, "host_atoms_well_off_their_sites": 1, "over_the_lowest_form_eV": {"r²SCAN": 0.08}}, {"form": "D", "Si": {"height_A": 1.25, "neighbours_A": {"Ru": [2.31, 2.41, 2.5, 2.5, 2.59, 2.6, 2.68, 2.73, 2.79, 2.9]}, "next_atom_beyond_those_A": 3.48, "Voronoi_volume_A3": 13.3, "from_the_nearest_Ru_site_A": 0.12, "Bader_charge_e": 0.64}, "emptiest_Ru_site_before_it_was_emptied": {"height_A": 1.16, "neighbours_A": {"Ru": [2.32, 2.52, 2.55, 2.57, 2.61, 2.63, 2.64, 2.79, 2.8, 2.83]}, "next_atom_beyond_those_A": 3.63, "Voronoi_volume_A3": 14.0}, "nearest_atom_to_that_site_now_A": 2.01, "Si_to_that_A": 3.72, "over_the_lowest_form_eV": {"r²SCAN": 0.1}}, {"form": "E", "Si": {"height_A": 1.24, "neighbours_A": {"Ru": [2.32, 2.41, 2.49, 2.53, 2.59, 2.66, 2.66, 2.72, 2.75, 2.79]}, "next_atom_beyond_those_A": 3.51, "Voronoi_volume_A3": 13.3, "from_the_nearest_Ru_site_A": 0.09, "Bader_charge_e": 0.61}, "emptiest_Ru_site_before_it_was_emptied": {"height_A": 1.16, "neighbours_A": {"Ru": [2.32, 2.52, 2.55, 2.57, 2.61, 2.63, 2.64, 2.79, 2.8, 2.83]}, "next_atom_beyond_those_A": 3.63, "Voronoi_volume_A3": 14.0}, "nearest_atom_to_that_site_now_A": 1.18, "Si_to_that_A": 3.79, "host_atoms_well_off_their_sites": 1, "over_the_lowest_form_eV": {"r²SCAN": 0.18}}, {"form": "F", "Si": {"height_A": 0.26, "neighbours_A": {"Ru": [2.24, 2.33, 2.39, 2.39, 2.42, 2.65, 2.68, 2.82]}, "next_atom_beyond_those_A": 3.14, "Voronoi_volume_A3": 13.8, "from_the_nearest_Ru_site_A": 1.98, "Bader_charge_e": 0.99}, "emptiest_Ru_site_before_it_was_emptied": {"height_A": 1.16, "neighbours_A": {"Ru": [2.32, 2.52, 2.55, 2.57, 2.61, 2.63, 2.64, 2.79, 2.8, 2.83]}, "next_atom_beyond_those_A": 3.63, "Voronoi_volume_A3": 14.0}, "nearest_atom_to_that_site_now_A": 2.13, "Si_to_that_A": 2.2, "over_the_lowest_form_eV": {"r²SCAN": 0.66}}, {"form": "G", "Si": {"height_A": 1.26, "neighbours_A": {"Ru": [2.33, 2.41, 2.51, 2.55, 2.58, 2.62, 2.62, 2.7, 2.79]}, "next_atom_beyond_those_A": 3.54, "Voronoi_volume_A3": 14.2, "from_the_nearest_Ru_site_A": 0.15, "Bader_charge_e": 0.56}, "emptiest_Ru_site_before_it_was_emptied": {"height_A": 0.0, "neighbours_A": {"Ru": [2.68, 2.68, 2.74, 2.74, 2.75, 2.75, 2.79, 2.79, 2.8, 2.8, 2.83, 2.83]}, "next_atom_beyond_those_A": 3.77, "Voronoi_volume_A3": 15.5}, "nearest_atom_to_that_site_now_A": 2.67, "Si_to_that_A": 2.94, "over_the_lowest_form_eV": {"r²SCAN": 0.79}}, {"form": "H", "Si": {"height_A": 0.01, "neighbours_A": {"Ru": [2.59, 2.62, 2.7, 2.71, 2.71, 2.73, 2.74, 2.78, 2.79, 2.83, 2.85]}, "next_atom_beyond_those_A": 3.72, "Voronoi_volume_A3": 15.4, "from_the_nearest_Ru_site_A": 0.08, "Bader_charge_e": 0.18}, "emptiest_Ru_site_before_it_was_emptied": {"height_A": 1.16, "neighbours_A": {"Ru": [2.32, 2.52, 2.55, 2.57, 2.61, 2.63, 2.64, 2.79, 2.8, 2.83]}, "next_atom_beyond_those_A": 3.63, "Voronoi_volume_A3": 14.0}, "nearest_atom_to_that_site_now_A": 2.04, "Si_to_that_A": 2.86, "over_the_lowest_form_eV": {"r²SCAN": 0.88}}], "lowest_form_over_the_lowest_state_of_Si_here_eV": {"r²SCAN": 1.43, "PBEsol": 1.43, "RPBE": 1.3}, "main_hops": [{"hop": 1, "between_forms": ["D", "F"], "atoms_that_move_A": [["Si", 2.11]], "Si_at_the_top": {"height_A": 0.7, "neighbours_A": {"Ru": [2.24, 2.24, 2.35, 2.41, 2.52]}, "next_atom_beyond_those_A": 2.88, "Voronoi_volume_A3": 14.3, "Bader_charge_e": 0.99}, "top_over_its_two_ends_eV": {"r²SCAN": [1.08, 0.51]}, "top_over_the_lowest_form_eV": {"r²SCAN": 1.18}}, {"hop": 2, "between_forms": ["one that isn't listed", "one that isn't listed"], "atoms_that_move_A": [["Ru", 1.85]], "Ru_at_the_top": {"height_A": 1.23, "neighbours_A": {"Ru": [2.35, 2.43, 2.47, 2.62, 2.63, 2.78, 2.9]}, "next_atom_beyond_those_A": 3.07, "Voronoi_volume_A3": 16.4, "Bader_charge_e": 0.01}, "top_over_the_lowest_form_eV": {"r²SCAN": 1.2}}, {"hop": 3, "between_forms": ["E", "F"], "atoms_that_move_A": [["Si", 2.23], ["Ru", 0.96]], "Si_at_the_top": {"height_A": 0.68, "neighbours_A": {"Ru": [2.23, 2.23, 2.36, 2.38, 2.55]}, "next_atom_beyond_those_A": 2.87, "Voronoi_volume_A3": 14.6, "Bader_charge_e": 1.04}, "top_over_its_two_ends_eV": {"r²SCAN": [1.09, 0.6]}, "top_over_the_lowest_form_eV": {"r²SCAN": 1.27}}, {"hop": 4, "between_forms": ["D", "A"], "atoms_that_move_A": [["Ru", 2.62], ["Ru", 2.54]], "Ru_at_the_top": {"height_A": 1.19, "neighbours_A": {"Ru": [2.35, 2.42, 2.48, 2.57, 2.7, 2.7, 2.8, 2.94]}, "next_atom_beyond_those_A": 3.18, "Voronoi_volume_A3": 15.7, "Bader_charge_e": 0.01}, "top_over_its_two_ends_eV": {"r²SCAN": [1.19, 1.29]}, "top_over_the_lowest_form_eV": {"r²SCAN": 1.29}}, {"hop": 5, "between_forms": ["H", "G"], "atoms_that_move_A": [["Si", 3.0]], "Si_at_the_top": {"height_A": 0.77, "neighbours_A": {"Ru": [2.24, 2.3, 2.37]}, "next_atom_beyond_those_A": 2.74, "Voronoi_volume_A3": 17.2, "Bader_charge_e": 0.89}, "top_over_its_two_ends_eV": {"r²SCAN": [0.88, 0.97]}, "top_over_the_lowest_form_eV": {"r²SCAN": 1.75}}, {"hop": 6, "between_forms": ["A", "G"], "atoms_that_move_A": [["Ru", 2.8]], "Ru_at_the_top": {"height_A": 0.65, "neighbours_A": {"Ru": [2.29, 2.38, 2.42]}, "next_atom_beyond_those_A": 2.78, "Voronoi_volume_A3": 18.0, "Bader_charge_e": 0.07}, "top_over_its_two_ends_eV": {"r²SCAN": [1.9, 1.11]}, "top_over_the_lowest_form_eV": {"r²SCAN": 1.9}}], "lowest_route_along_[1-100]": {"hops_in_a_repeat": 10, "repeat_A": {"[1-100]": 4.68, "[22-4-3]": 0.0}, "highest_hop": 6, "migration_barrier_eV": {"r²SCAN": 1.9, "PBEsol": 2.1, "RPBE": 1.78}}, "lowest_route_along_[22-4-3]": {"hops_in_a_repeat": 20, "repeat_A": {"[1-100]": 0.0, "[22-4-3]": 6.89}, "highest_hop": 4, "migration_barrier_eV": {"r²SCAN": 1.29, "PBEsol": 1.39, "RPBE": 1.22}}}, {"defect": "Si as an interstitial, or on a site beside an interstitial Ru atom", "searched": {"PET-MAD": {"starts": 139, "forms": 25, "paths": 273}, "r²SCAN": {"forms": 7, "paths": 8}}, "forms": [{"form": "A", "Si": {"height_A": 0.0, "neighbours_A": {"Ru": [2.27, 2.27, 2.41, 2.42, 2.44, 2.44, 2.44, 2.61, 2.71]}, "next_atom_beyond_those_A": 3.09, "Voronoi_volume_A3": 11.4, "from_the_nearest_Ru_site_A": 2.07, "Bader_charge_e": 0.99}, "over_the_lowest_form_eV": {"r²SCAN": 0.0}}, {"form": "B", "Si": {"height_A": 1.25, "neighbours_A": {"Ru": [2.39, 2.42, 2.42, 2.43, 2.51, 2.56, 2.61, 2.72]}, "next_atom_beyond_those_A": 3.05, "Voronoi_volume_A3": 13.3, "from_the_nearest_Ru_site_A": 0.35, "Bader_charge_e": 0.63}, "Ru_atom_farthest_off_a_site": {"height_A": 0.17, "neighbours_A": {"Ru": [2.3, 2.43, 2.43, 2.49, 2.52, 2.56, 2.6, 2.81, 2.9], "Si": [2.43]}, "next_atom_beyond_those_A": 3.25, "Voronoi_volume_A3": 12.2, "from_the_nearest_Ru_site_A": 1.96}, "Si_to_that_A": 2.43, "host_atoms_well_off_their_sites": 1, "over_the_lowest_form_eV": {"r²SCAN": 1.17}}, {"form": "C", "Si": {"height_A": 1.27, "neighbours_A": {"Ru": [2.39, 2.4, 2.49, 2.5, 2.55, 2.55, 2.56, 2.73, 2.92, 2.93, 2.99]}, "next_atom_beyond_those_A": 3.49, "Voronoi_volume_A3": 13.2, "from_the_nearest_Ru_site_A": 0.23, "Bader_charge_e": 0.59}, "Ru_atom_farthest_off_a_site": {"height_A": 0.17, "neighbours_A": {"Ru": [2.28, 2.4, 2.46, 2.49, 2.51, 2.51, 2.62, 2.71, 2.89], "Si": [2.5]}, "next_atom_beyond_those_A": 3.29, "Voronoi_volume_A3": 12.1, "from_the_nearest_Ru_site_A": 1.91}, "Si_to_that_A": 2.5, "host_atoms_well_off_their_sites": 1, "over_the_lowest_form_eV": {"r²SCAN": 1.18}}, {"form": "D", "Si": {"height_A": 0.0, "neighbours_A": {"Ru": [2.45, 2.6, 2.6, 2.6, 2.61, 2.73, 2.73, 2.88, 2.88, 3.05, 3.05, 3.15, 3.16]}, "next_atom_beyond_those_A": 3.57, "Voronoi_volume_A3": 14.8, "from_the_nearest_Ru_site_A": 0.3, "Bader_charge_e": 0.41}, "Ru_atom_farthest_off_a_site": {"height_A": 0.0, "neighbours_A": {"Ru": [2.41, 2.41, 2.43, 2.43, 2.48, 2.48, 2.71, 2.89, 2.95, 2.96], "Si": [2.45]}, "next_atom_beyond_those_A": 3.89, "Voronoi_volume_A3": 12.2, "from_the_nearest_Ru_site_A": 2.16}, "Si_to_that_A": 2.45, "host_atoms_well_off_their_sites": 1, "over_the_lowest_form_eV": {"r²SCAN": 2.08}}], "lowest_form_over_the_lowest_state_of_Si_here_eV": {"r²SCAN": 0.0, "PBEsol": 0.0, "RPBE": 0.0}, "main_hops": [{"hop": 1, "between_forms": ["C", "A"], "atoms_that_move_A": [["Ru", 2.23], ["Si", 2.22]], "Si_at_the_top": {"height_A": 0.22, "neighbours_A": {"Ru": [2.26, 2.32, 2.4, 2.45, 2.5, 2.67, 2.71, 2.76, 2.8]}, "next_atom_beyond_those_A": 3.04, "Voronoi_volume_A3": 13.1, "Bader_charge_e": 0.92}, "top_over_its_two_ends_eV": {"r²SCAN": [0.94, 2.12]}, "top_over_the_lowest_form_eV": {"r²SCAN": 2.12}}, {"hop": 2, "between_forms": ["A", "B"], "atoms_that_move_A": [["Si", 2.29], ["Ru", 2.06]], "Si_at_the_top": {"height_A": 0.13, "neighbours_A": {"Ru": [2.25, 2.31, 2.4, 2.43, 2.49, 2.51, 2.7, 2.83]}, "next_atom_beyond_those_A": 2.86, "Voronoi_volume_A3": 12.7, "Bader_charge_e": 0.99}, "top_over_its_two_ends_eV": {"r²SCAN": [2.21, 1.04]}, "top_over_the_lowest_form_eV": {"r²SCAN": 2.21}}, {"hop": 3, "between_forms": ["C", "B"], "atoms_that_move_A": [["Ru", 2.36], ["Ru", 2.2]], "Ru_at_the_top": {"height_A": 0.66, "neighbours_A": {"Si": [2.3], "Ru": [2.35, 2.52, 2.54, 2.63, 2.67, 2.87, 2.94, 2.97]}, "next_atom_beyond_those_A": 3.28, "Voronoi_volume_A3": 14.7, "Bader_charge_e": -0.21}, "top_over_its_two_ends_eV": {"r²SCAN": [1.04, 1.04]}, "top_over_the_lowest_form_eV": {"r²SCAN": 2.22}}, {"hop": 4, "between_forms": ["A", "D"], "atoms_that_move_A": [["Si", 2.55], ["Ru", 2.17]], "Si_at_the_top": {"height_A": 0.0, "neighbours_A": {"Ru": [2.26, 2.37, 2.37, 2.45, 2.45]}, "next_atom_beyond_those_A": 2.96, "Voronoi_volume_A3": 14.3, "Bader_charge_e": 1.04}, "top_over_its_two_ends_eV": {"r²SCAN": [2.69, 0.61]}, "top_over_the_lowest_form_eV": {"r²SCAN": 2.69}}], "lowest_route_along_[1-100]": {"hops_in_a_repeat": 5, "repeat_A": {"[1-100]": 4.68, "[22-4-3]": 0.0}, "highest_hop": 4, "migration_barrier_eV": {"r²SCAN": 2.69, "PBEsol": 2.69, "RPBE": 2.45}}, "lowest_route_along_[22-4-3]": {"hops_in_a_repeat": 6, "repeat_A": {"[1-100]": 0.0, "[22-4-3]": 6.89}, "highest_hop": 3, "migration_barrier_eV": {"r²SCAN": 2.22, "PBEsol": 2.25, "RPBE": 2.03}}}], "result": {"in the perfect crystal": {"carried_in_r²SCAN_by": "Si in place of Ru, with one Ru vacancy", "activation_energy_eV": {"r²SCAN": 4.32, "PBEsol": 4.62, "RPBE": 4.01}}, "along [1-100]": {"carried_in_r²SCAN_by": "Si as an interstitial, or on a site beside an interstitial Ru atom", "activation_energy_eV": {"r²SCAN": 2.69, "PBEsol": 2.69, "RPBE": 2.45}}, "along [22-4-3]": {"carried_in_r²SCAN_by": "Si as an interstitial, or on a site beside an interstitial Ru atom", "activation_energy_eV": {"r²SCAN": 2.22, "PBEsol": 2.25, "RPBE": 2.03}}, "segregation_energy_eV_negative_if_bound": {"r²SCAN": -1.17, "PBEsol": -1.16, "RPBE": -1.12}, "easiest_top_over_the_lowest_state_in_the_perfect_crystal_eV": {"r²SCAN": 1.05, "PBEsol": 1.08, "RPBE": 0.91}, "easiest_direction_less_the_perfect_crystal_eV": {"r²SCAN": -2.1, "PBEsol": -2.37, "RPBE": -1.98}, "agreement": "The methods agree on the sign. In r²SCAN, PBEsol and RPBE the activation energy is lower along the boundary. They span 0.39 eV, or 16% of the largest.", "with_the_segregation_energy_counted": {"about": "That difference plus the segregation energy is the change in the activation energy of the flux of Si, while it's dilute and in equilibrium with the perfect crystal. A strongly bound one soon fills its sites, and then gains less.", "easiest_direction_less_the_perfect_crystal_eV": {"r²SCAN": -3.27, "PBEsol": -3.54, "RPBE": -3.11}, "agreement": "The methods agree on the sign. In r²SCAN, PBEsol and RPBE that flux has a lower activation energy along the boundary. They span 0.43 eV, or 12% of the largest."}, "second_code": "On the same structures and the relaxations' k-points, r²SCAN gives the easiest route a migration barrier of 2.18 eV in our DFT code and 2.18 eV in VASP, 0% apart.", "log10_rates": {"about": "The common logarithm of (kT/h) exp(−E/kT), per second, with that activation energy as E. The prefactor is assumed, and entropies and correlation are left out, so it may be off by a few powers of ten.", "at_100_C": {"easiest direction": {"r²SCAN": -17.1, "PBEsol": -17.5, "RPBE": -14.5, "spread": 3.0}, "perfect crystal": {"r²SCAN": -45.5, "PBEsol": -49.5, "RPBE": -41.3, "spread": 8.2}}, "at_400_C": {"easiest direction": {"r²SCAN": -3.5, "PBEsol": -3.7, "RPBE": -2.1, "spread": 1.6}, "perfect crystal": {"r²SCAN": -19.2, "PBEsol": -21.4, "RPBE": -16.9, "spread": 4.5}}}}, "structures": {"of": "Si as an interstitial, or on a site beside an interstitial Ru atom, at the boundary, relaxed in r²SCAN", "cell_A": [[4.6836, -6.8859, 0.0], [4.6836, 6.8859, 0.0], [0.0, 0.0, 25.7668]], "boundary_at_z_A": 12.88, "symbols": "Ru Ru Ru Ru Ru Ru Ru Ru Ru Ru Ru Ru Ru Ru Ru Ru Ru Ru Ru Ru Ru Ru Ru Ru Ru Ru Ru Ru Ru Ru Ru Ru Ru Ru Ru Ru Ru Ru Ru Ru Ru Ru Ru Ru Ru Ru Ru Ru Ru Ru Ru Ru Ru Ru Ru Ru Ru Ru Ru Ru Ru Ru Ru Ru Ru Ru Ru Ru Ru Ru Ru Ru Ru Ru Ru Ru Ru Ru Ru Ru Ru Ru Ru Ru Ru Ru Ru Ru Ru Ru Ru Ru Ru Ru Ru Ru Ru Ru Ru Ru Ru Ru Ru Ru Ru Ru Ru Ru Ru Ru Ru Ru Ru Ru Ru Ru Ru Ru Ru Ru Si", "lowest_form_A": [[2.74, 0.72, 0.0], [4.29, 4.16, 0.0], [0.39, 1.71, 1.16], [1.95, 5.15, 1.16], [4.28, 6.17, 1.78], [2.75, 2.72, 1.78], [2.75, 2.72, 23.99], [4.28, 6.17, 23.99], [1.95, 5.15, 24.6], [0.39, 1.71, 24.6], [7.42, 0.72, 0.0], [8.97, 4.16, 0.0], [5.08, 1.71, 1.16], [6.63, 5.15, 1.16], [8.96, 6.17, 1.78], [7.43, 2.72, 1.78], [7.43, 2.72, 23.99], [8.96, 6.17, 23.99], [6.63, 5.15, 24.6], [5.08, 1.71, 24.6], [1.98, 0.39, 2.61], [0.36, 3.83, 2.61], [4.25, 1.44, 3.54], [2.77, 4.89, 3.54], [0.39, 5.95, 4.32], [1.95, 2.51, 4.32], [2.72, 0.12, 5.17], [4.3, 3.57, 5.17], [1.94, 4.64, 5.99], [0.4, 1.19, 5.98], [2.73, 2.25, 6.83], [4.29, 5.68, 6.85], [0.38, 3.3, 7.65], [1.96, 6.76, 7.66], [2.72, 4.37, 8.52], [4.28, 0.92, 8.47], [0.41, 5.43, 9.28], [1.9, 1.98, 9.27], [2.71, 6.5, 10.23], [4.31, 3.05, 10.21], [1.92, 4.17, 11.06], [0.4, 0.68, 11.05], [4.27, 5.15, 11.71], [1.93, 6.16, 12.88], [0.38, 2.71, 12.88], [4.27, 5.15, 14.06], [2.65, 1.8, 14.09], [0.4, 0.69, 14.72], [1.92, 4.17, 14.7], [2.72, 6.5, 15.54], [4.32, 3.05, 15.56], [0.42, 5.43, 16.48], [1.9, 1.98, 16.5], [4.28, 0.92, 17.3], [2.73, 4.37, 17.25], [1.96, 6.76, 18.11], [0.38, 3.31, 18.11], [2.73, 2.25, 18.93], [4.29, 5.68, 18.92], [1.95, 4.64, 19.78], [0.4, 1.19, 19.78], [4.3, 3.56, 20.6], [2.72, 0.12, 20.6], [1.95, 2.51, 21.45], [0.39, 5.95, 21.45], [4.25, 1.44, 22.22], [2.77, 4.89, 22.22], [1.98, 0.39, 23.16], [0.36, 3.83, 23.16], [6.66, 0.39, 2.61], [5.04, 3.83, 2.61], [8.94, 1.45, 3.54], [7.45, 4.89, 3.55], [5.07, 5.95, 4.32], [6.64, 2.51, 4.32], [7.41, 0.12, 5.17], [8.98, 3.56, 5.16], [6.63, 4.64, 5.99], [5.08, 1.19, 5.98], [7.42, 2.24, 6.84], [8.97, 5.68, 6.84], [5.07, 3.31, 7.66], [6.64, 6.75, 7.67], [7.42, 4.38, 8.52], [8.97, 0.92, 8.51], [5.11, 5.42, 9.3], [6.64, 2.02, 9.27], [7.38, 6.49, 10.23], [9.0, 3.02, 10.21], [6.6, 4.14, 11.08], [5.13, 0.7, 10.89], [7.42, 1.73, 11.71], [8.96, 5.08, 11.68], [6.6, 6.15, 12.88], [5.1, 2.73, 12.88], [8.96, 5.08, 14.09], [7.42, 1.73, 14.06], [5.13, 0.7, 14.88], [6.6, 4.14, 14.68], [7.38, 6.49, 15.54], [9.0, 3.02, 15.56], [5.11, 5.43, 16.46], [6.64, 2.02, 16.5], [8.98, 0.92, 17.26], [7.42, 4.38, 17.25], [6.64, 6.75, 18.1], [5.07, 3.31, 18.1], [7.42, 2.24, 18.93], [8.97, 5.68, 18.93], [6.63, 4.64, 19.78], [5.08, 1.19, 19.79], [8.98, 3.56, 20.6], [7.41, 0.12, 20.6], [6.64, 2.51, 21.45], [5.07, 5.95, 21.45], [8.94, 1.44, 22.22], [7.45, 4.89, 22.22], [6.66, 0.39, 23.16], [5.04, 3.83, 23.16], [2.65, 1.8, 11.67], [4.11, 0.32, 12.88]], "top_of_the_easiest_route_A": [[2.74, 0.72, 0.0], [4.29, 4.16, 0.0], [0.39, 1.71, 1.16], [1.95, 5.15, 1.16], [4.28, 6.17, 1.78], [2.75, 2.72, 1.78], [2.75, 2.72, 23.99], [4.28, 6.17, 23.99], [1.95, 5.15, 24.6], [0.39, 1.71, 24.6], [7.42, 0.72, 0.0], [8.97, 4.16, 0.0], [5.08, 1.71, 1.16], [6.63, 5.15, 1.16], [8.96, 6.17, 1.78], [7.43, 2.72, 1.78], [7.43, 2.72, 23.99], [8.96, 6.17, 23.99], [6.63, 5.15, 24.6], [5.08, 1.71, 24.6], [1.99, 0.38, 2.6], [0.37, 3.82, 2.61], [4.26, 1.43, 3.54], [2.78, 4.87, 3.54], [0.41, 5.93, 4.31], [1.97, 2.49, 4.32], [2.74, 0.09, 5.17], [4.31, 3.53, 5.17], [1.97, 4.61, 5.98], [0.42, 1.16, 5.98], [2.76, 2.19, 6.85], [4.31, 5.64, 6.83], [0.42, 3.26, 7.67], [1.99, 6.7, 7.64], [2.77, 4.3, 8.52], [4.33, 0.86, 8.54], [0.46, 5.38, 9.27], [1.96, 1.93, 9.31], [2.74, 6.42, 10.18], [4.37, 2.99, 10.21], [2.1, 3.99, 11.05], [0.46, 0.63, 11.04], [2.84, 1.59, 11.7], [4.32, 5.11, 11.69], [2.1, 6.2, 12.82], [0.5, 2.57, 12.83], [4.28, 5.24, 14.08], [2.77, 1.67, 14.07], [0.4, 0.73, 14.7], [1.91, 4.17, 14.66], [2.68, 6.52, 15.57], [4.21, 3.18, 15.54], [0.35, 5.5, 16.32], [1.89, 2.02, 16.46], [4.27, 0.97, 17.27], [2.67, 4.4, 17.24], [1.92, 6.77, 18.1], [0.36, 3.37, 18.09], [2.71, 2.29, 18.93], [4.25, 5.73, 18.94], [1.92, 4.67, 19.77], [0.37, 1.23, 19.77], [4.28, 3.59, 20.6], [2.72, 0.15, 20.6], [1.94, 2.53, 21.44], [0.38, 5.98, 21.45], [4.24, 1.47, 22.22], [2.76, 4.91, 22.22], [1.98, 0.4, 23.16], [0.36, 3.84, 23.16], [6.67, 0.38, 2.6], [5.05, 3.82, 2.6], [8.95, 1.43, 3.54], [7.46, 4.87, 3.54], [5.09, 5.93, 4.31], [6.65, 2.49, 4.32], [7.43, 0.1, 5.16], [9.0, 3.54, 5.16], [6.64, 4.6, 5.98], [5.1, 1.16, 5.99], [7.44, 2.2, 6.83], [9.0, 5.65, 6.82], [5.09, 3.26, 7.65], [6.67, 6.7, 7.66], [7.45, 4.31, 8.47], [9.0, 0.9, 8.5], [5.1, 5.41, 9.26], [6.65, 1.94, 9.28], [7.44, 6.42, 10.18], [9.02, 2.97, 10.21], [6.59, 4.05, 10.87], [5.12, 0.62, 11.11], [7.46, 1.62, 11.7], [8.89, 6.13, 13.54], [6.44, 6.24, 12.91], [5.1, 2.74, 12.86], [7.8, 3.94, 12.93], [7.39, 1.73, 14.09], [5.18, 0.92, 14.87], [6.51, 4.14, 14.92], [7.33, 6.53, 15.62], [8.98, 3.1, 15.53], [5.05, 5.53, 16.52], [6.64, 2.08, 16.57], [8.94, 1.01, 17.26], [7.41, 4.42, 17.29], [6.62, 6.8, 18.13], [5.03, 3.37, 18.11], [7.4, 2.28, 18.97], [8.97, 5.74, 18.9], [6.61, 4.67, 19.79], [5.06, 1.23, 19.78], [8.97, 3.6, 20.6], [7.38, 0.15, 20.6], [6.62, 2.53, 21.46], [5.06, 5.98, 21.45], [8.93, 1.47, 22.22], [7.44, 4.91, 22.22], [6.66, 0.39, 23.16], [5.04, 3.84, 23.16], [4.77, -1.8, 11.57]]}, "run_times": ["search for forms and paths on the learned potential PET-MAD, 32 runs (95 to 121 atoms): 2 to 2,188 s each on 8 vCPUs (AMD EPYC, AMD EPYC 9755, Intel Xeon).", "search for forms and paths on the learned potential PET-MAD, 4 runs (119 to 121 atoms): 37 to 2,618 s each on 16 vCPUs (AMD EPYC, AMD EPYC 9755, Intel Xeon Platinum 8375C).", "force constants on the learned potential PET-MAD, from which DFT's optimiser starts, 27 runs (119 to 121 atoms): 32 to 258 s each on 8 vCPUs (AMD EPYC, AMD EPYC 9755, Intel Xeon).", "r²SCAN relaxations of forms, paths and saddles in our DFT code, 35 runs (119 to 121 atoms): 13 to 181 s each on one H100.", "r²SCAN single point, with a search for lower electronic states, in our DFT code, 23 runs (119 to 121 atoms): 39 to 58 s each on one H100.", "PBEsol stresses of the perfect crystal, for its lattice, in our DFT code (2 atoms): 13 s on 16 vCPUs (AMD EPYC).", "PBEsol single point, with a search for lower electronic states, in our DFT code, 9 runs (119 to 121 atoms): 21 to 26 s each on one H100.", "RPBE stresses of the perfect crystal, for its lattice, in our DFT code (2 atoms): 13 s on 16 vCPUs (AMD EPYC).", "RPBE single point, with a search for lower electronic states, in our DFT code, 9 runs (119 to 121 atoms): 22 to 32 s each on one H100.", "r²SCAN single point, with a search for lower electronic states, in our DFT code (120 atoms): 45 s on one H200.", "PBEsol single point, with a search for lower electronic states, in our DFT code (120 atoms): 21 s on one H200.", "RPBE single point, with a search for lower electronic states, in our DFT code (120 atoms): 20 s on one H200.", "r²SCAN relaxations of forms, paths and saddles in our DFT code, 6 runs (95 to 96 atoms): 190 to 654 s each on 8 vCPUs (AMD EPYC 9755, Intel Xeon 6975P-C).", "r²SCAN single point, with a search for lower electronic states, in our DFT code, 6 runs (95 to 96 atoms): 676 to 1,198 s each on 8 vCPUs (AMD EPYC, AMD EPYC 9755, Intel Xeon 6975P-C).", "PBEsol single point, with a search for lower electronic states, in our DFT code, 4 runs (95 to 96 atoms): 238 to 404 s each on 8 vCPUs (AMD EPYC, AMD EPYC 9755).", "RPBE single point, with a search for lower electronic states, in our DFT code, 4 runs (95 to 96 atoms): 251 to 828 s each on 8 vCPUs (AMD EPYC, AMD EPYC 9755, Intel Xeon Platinum 8488C)."]}